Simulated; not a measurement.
{"series": "Ordered monolayers: R = butyl; bare W(110); 4.72 molecules per nm²", "what_changes": "the head", "about": "These values are gathered from the members' own records, and the series may have further members that aren't given here. A pair of members is compared in the methods that have both. The methods disagree on it if two put it in opposite orders, each by more than any stated margin, and it's otherwise too close to tell if one is within that margin. Signs are counted likewise. A percentage is null where the mean size is within the margin. Agreement between methods doesn't show that they're right.", "quantities": [{"quantity": "the energy of the equation, per molecule, in eV", "methods_and_checks": ["Plane-wave PAW DFT in VASP 6.6.1, at 0 K with no vibrations. rev-vdW-DF2 relaxed the structures, and r²SCAN+rVV10, optB88-vdW and BEEF-vdW are single points on those. These calculations missed our marks against measured monolayers, as their changes of work function are off by 69 to 87%, mostly too negative, and their energies are unchecked. A second, harder search of 55 random layers found a packing over 0.1 eV lower for 3 of them, by up to 0.3 eV (16%). It moved their changes of work function, which depend strongly on the packing, by about 0.14 eV (12%) on average, and by up to 1.6 eV."], "members": [{"member": "R–C≡CH → RCC* + ½ H₂", "rev-vdW-DF2": -3.93, "r²SCAN+rVV10": -4.24, "optB88-vdW": -3.84, "BEEF-vdW": -3.45}, {"member": "R–NH₂ → RNH₂*", "rev-vdW-DF2": -1.36, "r²SCAN+rVV10": -1.41, "optB88-vdW": -1.47, "BEEF-vdW": -1.02}, {"member": "R–OH → RO* + ½ H₂", "rev-vdW-DF2": -1.71, "r²SCAN+rVV10": -1.8, "optB88-vdW": -1.86, "BEEF-vdW": -1.35}, {"member": "R–PO(OH)₂ → RPO₃* + H₂", "rev-vdW-DF2": -3.66, "r²SCAN+rVV10": -3.84, "optB88-vdW": -3.91, "BEEF-vdW": -3.15}, {"member": "R–PO(OH)₂ → RPO₃H* + ½ H₂", "rev-vdW-DF2": -3.1, "r²SCAN+rVV10": -3.33, "optB88-vdW": -3.31, "BEEF-vdW": -2.49}, {"member": "R–SH → RS* + ½ H₂", "rev-vdW-DF2": -2.65, "r²SCAN+rVV10": -2.8, "optB88-vdW": -2.68, "BEEF-vdW": -2.27}, {"member": "R–SO₃H → RSO₃* + ½ H₂", "rev-vdW-DF2": -2.75, "r²SCAN+rVV10": -3.0, "optB88-vdW": -2.96, "BEEF-vdW": -2.25}], "agreement": {"margin": 0.1, "all methods": {"on_each_member's_sign": {"agree": 7, "disagree": 0}, "on_each_pair's_order": {"agree": 19, "disagree": 0, "too_close_to_tell": 2}}, "r²SCAN+rVV10 against rev-vdW-DF2": {"on_each_member's_sign": {"agree": 7, "disagree": 0}, "on_each_pair's_order": {"agree": 20, "disagree": 0, "too_close_to_tell": 1}, "mean_difference": -0.18, "mean_absolute_difference_as_percent_of_the_mean_size": 6.6, "mean_absolute_difference_in_changes_between_members_as_percent_of_their_mean_size": 9.8}, "optB88-vdW against rev-vdW-DF2": {"on_each_member's_sign": {"agree": 7, "disagree": 0}, "on_each_pair's_order": {"agree": 19, "disagree": 0, "too_close_to_tell": 2}, "mean_difference": -0.124, "mean_absolute_difference_as_percent_of_the_mean_size": 5.5, "mean_absolute_difference_in_changes_between_members_as_percent_of_their_mean_size": 12.3}, "BEEF-vdW against rev-vdW-DF2": {"on_each_member's_sign": {"agree": 7, "disagree": 0}, "on_each_pair's_order": {"agree": 20, "disagree": 0, "too_close_to_tell": 1}, "mean_difference": 0.454, "mean_absolute_difference_as_percent_of_the_mean_size": 16.6, "mean_absolute_difference_in_changes_between_members_as_percent_of_their_mean_size": 10.2}}}, {"quantity": "the change of work function, in eV", "methods_and_checks": ["Plane-wave PAW DFT in VASP 6.6.1, at 0 K with no vibrations. rev-vdW-DF2 relaxed the structures, and r²SCAN+rVV10, optB88-vdW and BEEF-vdW are single points on those. These calculations missed our marks against measured monolayers, as their changes of work function are off by 69 to 87%, mostly too negative, and their energies are unchecked. A second, harder search of 55 random layers found a packing over 0.1 eV lower for 3 of them, by up to 0.3 eV (16%). It moved their changes of work function, which depend strongly on the packing, by about 0.14 eV (12%) on average, and by up to 1.6 eV."], "members": [{"member": "R–C≡CH → RCC* + ½ H₂", "rev-vdW-DF2": -1.14, "r²SCAN+rVV10": -1.25, "optB88-vdW": -1.09, "BEEF-vdW": -1.05}, {"member": "R–NH₂ → RNH₂*", "rev-vdW-DF2": -2.94, "r²SCAN+rVV10": -3.13, "optB88-vdW": -2.94, "BEEF-vdW": -2.91}, {"member": "R–OH → RO* + ½ H₂", "rev-vdW-DF2": -2.47, "r²SCAN+rVV10": -2.58, "optB88-vdW": -2.44, "BEEF-vdW": -2.41}, {"member": "R–PO(OH)₂ → RPO₃* + H₂", "rev-vdW-DF2": -1.74, "r²SCAN+rVV10": -1.76, "optB88-vdW": -1.68, "BEEF-vdW": -1.6}, {"member": "R–PO(OH)₂ → RPO₃H* + ½ H₂", "rev-vdW-DF2": -3.17, "r²SCAN+rVV10": -3.26, "optB88-vdW": -3.13, "BEEF-vdW": -3.05}, {"member": "R–SH → RS* + ½ H₂", "rev-vdW-DF2": -1.99, "r²SCAN+rVV10": -2.11, "optB88-vdW": -1.95, "BEEF-vdW": -1.89}, {"member": "R–SO₃H → RSO₃* + ½ H₂", "rev-vdW-DF2": -3.46, "r²SCAN+rVV10": -3.58, "optB88-vdW": -3.42, "BEEF-vdW": -3.34}], "agreement": {"margin": 0.3, "all methods": {"on_each_member's_sign": {"agree": 7, "disagree": 0}, "on_each_pair's_order": {"agree": 18, "disagree": 0, "too_close_to_tell": 3}}, "r²SCAN+rVV10 against rev-vdW-DF2": {"on_each_member's_sign": {"agree": 7, "disagree": 0}, "on_each_pair's_order": {"agree": 18, "disagree": 0, "too_close_to_tell": 3}, "mean_difference": -0.109, "mean_absolute_difference_as_percent_of_the_mean_size": 4.5, "mean_absolute_difference_in_changes_between_members_as_percent_of_their_mean_size": 5.4}, "optB88-vdW against rev-vdW-DF2": {"on_each_member's_sign": {"agree": 7, "disagree": 0}, "on_each_pair's_order": {"agree": 18, "disagree": 0, "too_close_to_tell": 3}, "mean_difference": 0.0371, "mean_absolute_difference_as_percent_of_the_mean_size": 1.5, "mean_absolute_difference_in_changes_between_members_as_percent_of_their_mean_size": 2.0}, "BEEF-vdW against rev-vdW-DF2": {"on_each_member's_sign": {"agree": 7, "disagree": 0}, "on_each_pair's_order": {"agree": 18, "disagree": 0, "too_close_to_tell": 3}, "mean_difference": 0.0943, "mean_absolute_difference_as_percent_of_the_mean_size": 3.9, "mean_absolute_difference_in_changes_between_members_as_percent_of_their_mean_size": 4.5}}}]}